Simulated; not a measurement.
{"property": "cleavage with guests", "host": "Al", "host_structure": "fcc", "plane": "(1 1 1)", "guest": "Ag on Al sites", "coverage": "3.63 per nm², which is 1 in 4 of the plane's own cells", "series": ["The cleavage of fcc Al on (1 1 1), with guests on Al sites, 1 in 4 cells", "The cleavage of fcc Al on (1 1 1), with Ag on Al sites"], "definition": "The guests lie in an ordered sheet at the cut. The work of separation is the energy to part the crystal at a cut, per unit area, and so is the sum of the two new faces' energies. The rigid one moves the two sides apart with no atom relaxed, and the traction is its slope with the opening. The relaxed work's change for each guest is the guest's energy on the new face less that in the crystal, which is the segregation energy in Rice and Wang's theory of embrittlement. A negative one weakens the crystal. The number of guests is fixed, as in a fast fracture, and every cell is neutral. The relaxed work takes them from their lowest form in the crystal to their lowest on a face, and the rigid one parts the crystal as it has relaxed around them. The rigid values are those of one cut. The cut one layer further along, or one that leaves the guests on the other half, can be weaker. Other defects of the same atoms in the crystal, such as an interstitial guest beside a vacancy, weren't searched, and may be lower. The z axis is the plane's normal, so a slab's upper face is (1 1 1).", "method": "r²SCAN in VASP 6.6.1 (a patched build), on 28 sites that are 16.1 Å thick, in a cell of 5.64 × 5.64 Å at 60°, with about 12.5 Å of vacuum once they're apart. The learned potential PET-MAD ranked the plane's cuts, of which r²SCAN's lowest was taken, and searched the clean faces for a reconstruction in this cell. It then relaxed the guest from the faces' outermost Al sites, and from each sort of Al site in the crystal, in 22 relaxations. r²SCAN relaxed the lowest forms, and every value and structure here is DFT's. In the crystal the plane's lattice and the cell's lean were held, and its height relaxed on the coarser mesh, so the traction at no opening isn't quite zero. The guest was given no moment of its own in its relaxations. Proposed forms in which a layer peels off, or a whole dense plane of a clean face slides onto other sites, were left out, since in a metastable crystal they begin another phase. The slab's middle, with 4 of its atoms, was held as in the crystal. The rest was relaxed on 48 k-points, and the energy is on 121 k-points, with Methfessel–Paxton smearing of 0.4 eV and, where its faces differ, a dipole correction. A relaxation had that only if the slab has a gap and its two vacuum levels differ by over 1 eV. The closed cell has the same points in the plane, and its cut was opened by lengthening its third vector, with fewer points along that as it opens, which can move the curve's tail by up to 3% of the work. All values are from plane waves to 600 eV and the PAW datasets Al and Ag_sv_GW. Stresses were corrected for the basis's Pulay stress. The clean cells were run without spin. PBEsol, RPBE and r²SCAN+rVV10 repeated the key energies, and the traction at r²SCAN's peak, as single points on its structures, strained to their own lattices, but for r²SCAN+rVV10, which is on r²SCAN's. The other functionals had the starting moments of r²SCAN's magnetic states, and tried no others. Bader's charges are from critic2. Neighbours are listed out to 3.44 Å, or to 1.22 times the nearest one's distance if that is more, and gaps are those on the k-mesh. There is no spin–orbit coupling, zero-point motion or temperature.", "known_errors": "On the cases calculated so far, the main method missed its check against published measurements, most of them taken from abstracts or at second hand: against solutes' measured enthalpies of segregation to elements' surfaces, the sign was right in 63 of 69. The size was off by 85% (0.33 eV) at the median of 30, and typically 1.7 times the measured one, and the order was right in 87% of the pairs whose measurements differ by over 30%. In a few tests, a finer k-mesh, a thicker slab or single points in a second code, our DFT code, moved a guest's change in the relaxed work by about 0.01 eV, or under 1% of its cell's work. A harder search of 9 random cases moved none by over 0.01 eV. Those forms are included, but a face, or a guest on a site, may have a lower one too. The changes in the rigid work and the traction depend far more on the guest's form, and on how it lies to the cut: with N in AlN, two equally low forms give the first as 0.0 and −1.0 eV. ", "change_in_the_relaxed_work_eV_per_guest": {"r2SCAN": -0.32, "PBEsol": -0.2, "RPBE": -0.32, "r2SCAN+rVV10": -0.27}, "agreement_on_that_change": "The methods agree on the sign. They span 0.12 eV, or 43% of their mean size.", "change_in_the_relaxed_work_percent": {"r2SCAN": -9.7, "PBEsol": -5.8, "RPBE": -12.0, "r2SCAN+rVV10": -7.2}, "change_in_the_rigid_work_eV_per_guest": {"r2SCAN": -0.32, "PBEsol": -0.21, "RPBE": -0.32, "r2SCAN+rVV10": -0.28}, "change_in_the_peak_traction_percent": {"r2SCAN": -10.0, "PBEsol": -4.1, "RPBE": -9.7, "r2SCAN+rVV10": -8.8}, "agreement_on_the_traction's_change": "The methods agree on the sign. They span 5.9 percentage points, or 72% of their mean size.", "relaxed_work_of_separation_J_per_m2": {"with_guests": {"r2SCAN": 1.706, "PBEsol": 1.84, "RPBE": 1.333, "r2SCAN+rVV10": 2.05}, "clean": {"r2SCAN": 1.89, "PBEsol": 1.954, "RPBE": 1.514, "r2SCAN+rVV10": 2.2}}, "peak_traction_GPa": {"with_guests": {"r2SCAN": 12.2, "PBEsol": 11.6, "RPBE": 9.76, "r2SCAN+rVV10": 12.8}, "clean": {"r2SCAN": 13.6, "PBEsol": 12.1, "RPBE": 10.8, "r2SCAN+rVV10": 14.0}}, "cut": {"bonds_broken_in_the_cell": "12 Al–Al of 2.82 Å", "outermost_atoms": "4 Al on both faces", "gap_between_its_atomic_planes_ang": 2.3}, "perfect_crystal_r2SCAN": {"space_group": "Fm-3m (225)", "conventional_cell_to_which_the_indices_refer": {"a_ang": 3.988}, "atoms": [{"element": "Al", "neighbours_ang": "12 Al at 2.820", "bader_charge_e": 0.0}]}, "guest_in_the_crystal_r2SCAN": {"distance_from_the_cut's_middle_ang": 1.16, "neighbours_ang": "6 Al at 2.820, 6 Al at 2.841", "bader_charge_e": -1.19, "expansion_along_the_normal_on_the_coarser_mesh_ang": 0.04, "that_on_the_finer_mesh_estimated_from_its_remaining_stress_ang": 0.06, "starts_on_the_coarser_mesh": [{"start": "one of the search's", "ended": "as the one given"}], "structure": {"cell_ang": [[5.64, 0.0, 0.0], [2.82, 4.884, 0.0], [-2.82, -1.628, 16.155]], "atoms_ang": ["Al 1.410 0.814 1.161", "Al 2.821 1.628 3.460", "Al 4.230 2.442 5.776", "Al 5.640 3.256 8.072", "Al 7.050 4.070 10.371", "Al 8.448 4.878 12.682", "Al 2.808 3.263 1.165", "Al 4.230 4.070 3.460", "Al 5.640 4.885 5.775", "Al 7.050 5.699 8.072", "Al 8.461 6.512 10.387", "Al 9.870 7.340 12.682", "Al 11.280 8.141 15.001", "Al 4.230 0.800 1.165", "Al 5.640 1.628 3.460", "Al 7.050 2.442 5.775", "Al 8.460 3.256 8.072", "Al 9.870 4.071 10.387", "Al 11.292 4.878 12.682", "Al 12.690 5.699 15.001", "Al 5.652 3.263 1.165", "Al 7.050 4.070 3.476", "Al 8.460 4.885 5.775", "Al 9.870 5.699 8.071", "Al 11.280 6.512 10.387", "Al 12.690 7.327 12.686", "Al 14.100 8.141 15.001", "Ag 9.870 5.699 15.001"]}}, "guest_on_a_face_r2SCAN": {"face": "upper", "height_over_the_host's_outermost_atom_ang": 0.07, "neighbours_ang": "6 Al at 2.821, 3 Al at 2.908", "bader_charge_e": -0.83, "work_function_eV": {"upper_face": 4.11, "lower_face": 4.07}, "starts_on_the_coarser_mesh": [{"start": "one of the search's", "ended": "as the one given"}], "structure": {"cell_ang": [[5.64, 0.0, 0.0], [2.82, 4.884, 0.0], [0.0, 0.0, 26.3]], "atoms_ang": ["Al 1.408 0.811 6.205", "Al 2.819 1.625 8.530", "Al 4.228 2.439 10.843", "Al 5.638 3.253 13.158", "Al 7.046 4.069 15.491", "Al 8.452 4.879 17.789", "Al 2.819 3.253 6.195", "Al 4.229 4.067 8.530", "Al 5.639 4.881 10.842", "Al 7.048 5.696 13.158", "Al 8.458 6.510 15.491", "Al 9.867 7.330 17.789", "Al 11.280 8.137 20.128", "Al 4.228 0.812 6.195", "Al 5.638 1.625 8.530", "Al 7.048 2.440 10.843", "Al 8.458 3.253 13.158", "Al 9.866 4.070 15.491", "Al 11.283 4.879 17.787", "Al 12.682 5.707 20.127", "Al 5.638 3.253 6.195", "Al 7.049 4.067 8.524", "Al 8.458 4.881 10.843", "Al 9.868 5.696 13.158", "Al 11.275 6.510 15.491", "Al 12.687 7.325 17.785", "Al 14.085 8.138 20.127", "Ag 9.860 5.701 20.194"]}}, "clean_slab_r2SCAN": {"work_function_eV": 4.08, "largest_move_from_the_crystal's_sites_ang": 0.04}, "rigid_opening_with_guests_r2SCAN": {"columns": ["opening_ang", "energy_J_per_m2", "traction_GPa"], "rows": ["0 | 0.0 | -0.29", "0.25 | 0.146 | 10.1", "0.45 | 0.377 | 12.2", "0.65 | 0.619 | 11.5", "0.9 | 0.88 | 9.21", "1.4 | 1.24 | 5.28", "2.2 | 1.522 | 2.24", "apart | 1.708 | –"]}, "rigid_opening_clean_r2SCAN": {"columns": ["opening_ang", "energy_J_per_m2", "traction_GPa"], "rows": ["0 | 0.0 | 0.33", "0.25 | 0.172 | 11.3", "0.45 | 0.427 | 13.6", "0.65 | 0.695 | 12.9", "0.9 | 0.986 | 10.3", "1.4 | 1.387 | 5.84", "2.2 | 1.692 | 2.41", "apart | 1.893 | –"]}, "run_times": ["r²SCAN relaxation of the crystal, in VASP (1 atoms): 97 s on 16 vCPUs (AMD EPYC).", "a search of cuts and their faces on the learned potential PET-MAD (7 atoms): 77 s on 16 vCPUs (AMD EPYC).", "r²SCAN relaxation of a slab, in VASP (7 atoms): 46 s on 16 vCPUs (AMD EPYC).", "r²SCAN relaxation of a slab, from a shake, in VASP (7 atoms): 198 s on 16 vCPUs (AMD EPYC).", "a search of faces in a wider cell on the learned potential PET-MAD (28 atoms): 206 s on 16 vCPUs (AMD EPYC).", "r²SCAN relaxation of a slab, in VASP, 2 runs (28 atoms): 111 to 407 s each on 32 vCPUs (AMD EPYC).", "r²SCAN relaxation of a slab, from a shake, in VASP (28 atoms): 769 s on 32 vCPUs (AMD EPYC).", "a search of a guest's sites on the learned potential PET-MAD (28 atoms): 72 s on 16 vCPUs (AMD EPYC).", "r²SCAN single point of the closed cell, in VASP, 3 runs (28 atoms): 97 to 376 s each on 32 vCPUs (AMD EPYC, Intel Xeon).", "r²SCAN single point of a slab, in VASP, 4 runs (28 atoms): 180 to 720 s each on 32 vCPUs (AMD EPYC).", "r²SCAN single point of a partly opened cut, in VASP, 12 runs (28 atoms): 197 to 347 s each on 32 vCPUs (AMD EPYC, Intel Xeon).", "PBEsol relaxation of the crystal, in VASP (1 atoms): 20 s on 16 vCPUs (AMD EPYC).", "PBEsol single point of the closed cell, in VASP, 2 runs (28 atoms): 165 to 212 s each on 32 vCPUs (AMD EPYC).", "PBEsol single point of a slab, in VASP, 4 runs (28 atoms): 73 to 202 s each on 32 vCPUs (AMD EPYC, Intel Xeon).", "PBEsol single point of a partly opened cut, in VASP, 2 runs (28 atoms): 100 to 245 s each on 32 vCPUs (AMD EPYC).", "RPBE relaxation of the crystal, in VASP (1 atoms): 23 s on 16 vCPUs (AMD EPYC).", "RPBE single point of the closed cell, in VASP, 2 runs (28 atoms): 101 to 166 s each on 32 vCPUs (AMD EPYC).", "RPBE single point of a slab, in VASP, 4 runs (28 atoms): 60 to 383 s each on 32 vCPUs (AMD EPYC).", "RPBE single point of a partly opened cut, in VASP, 2 runs (28 atoms): 137 to 191 s each on 32 vCPUs (AMD EPYC).", "r²SCAN+rVV10 single point of the closed cell, in VASP, 2 runs (28 atoms): 144 to 245 s each on 32 vCPUs (AMD EPYC, Intel Xeon).", "r²SCAN+rVV10 single point of a slab, in VASP, 4 runs (28 atoms): 145 to 555 s each on 32 vCPUs (AMD EPYC).", "r²SCAN+rVV10 single point of a partly opened cut, in VASP, 2 runs (28 atoms): 310 to 382 s each on 32 vCPUs (AMD EPYC).", "r²SCAN relaxation of the crystal with its guest, in VASP (28 atoms): 177 s on 32 vCPUs (AMD EPYC)."]}